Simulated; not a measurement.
{"formula": "Bi3TaO7", "space_group": "P-1", "property": "orbital make-up of the electronic states", "method": {"name": "r²SCAN, with Löwdin's projections of the states", "program": "our DFT code", "known_error": "In our tests on 61 crystals, our DFT code and VASP agreed within 0.05 eV on a centre and 1 point on a share nine times in ten, but another choice of orbitals often changes a share by 10 to 60% of itself, and typically moves a centre by 0.1 eV, or by 0.3 for an early metal's d and 0.7 for a metal's p."}, "notes": ["Our DFT code projects the states on free atoms' orbitals, made orthogonal by Löwdin's method, and our own script averages over energy, so counts and shares are approximate.", "A shell's centre is the mean energy of the middle 80% of its filled states, over all its element's atoms, and its marks are the means around their 10% and 90% points. Its count includes its share of the bonds, so a formally empty shell has one too.", "What a shell has below the lowest energy that is counted, as in the 2s bands of N, O and F, is left out, so its count can be short.", "Energies are from the valence-band top, and states are counted down to −12 eV, or −17 for Bi 6s. A shell may have gaps between its marks, so its centre is a mean and needn't be a level. Weight in a distant band can pull a mark far out, and the centre too.", "The shares of the highest filled and the lowest empty state are means over any states that are degenerate with them. Those within 0.3 eV can differ, since a flatter band nearby can outweigh that state.", "The rest of the states lies in shells that aren't named, such as most elements' outer s, or in no orbital, as between the atoms. Most metals' empty p shells aren't projected on, so their neighbours' counts and shares take in part of that weight.", "These states are calculated without spin–orbit coupling, which would split Bi 6p and Ta 5d.", "The remaining notes are on the crystal's structure and ground state.", "With spin–orbit coupling a gap in r²SCAN is usually too narrow, so it needn't be nearer the real one than the gap without."], "caution": "The crystal's structure or ground state is in some doubt; see the notes after the results.", "structure": {"cell": {"a": 6.668, "b": 6.979, "c": 7.626, "alpha": 73.2, "beta": 88.99, "gamma": 75.72}, "sites": [["Bi", "2i", 0.2596, 0.4903, 0.3798], ["Bi", "2i", 0.267, 0.5358, 0.8719], ["Bi", "2i", 0.4865, 0.0135, 0.7561], ["Ta", "1a", 0, 0, 0], ["Ta", "1b", 0, 0, 0.5], ["O", "2i", 0.0893, 0.9333, 0.7672], ["O", "2i", 0.1055, 0.6987, 0.1249], ["O", "2i", 0.1008, 0.6979, 0.5294], ["O", "2i", 0.2749, 0.0418, 0.4347], ["O", "2i", 0.2742, 0.0523, 0.0319], ["O", "2i", 0.4734, 0.3347, 0.1299], ["O", "2i", 0.4743, 0.3806, 0.6889]], "relaxed_in": "r²SCAN", "starting_structure": "a guess, made by putting other elements into another crystal's structure, and relaxing or resizing it with learned potentials"}, "values": {"filled_shells": {"Bi 6s": {"electrons_per_atom": 1.7, "centre_eV": -8.22, "lower_mark_eV": -10.2, "upper_mark_eV": -1.0}, "Bi 6p": {"electrons_per_atom": 1.3, "centre_eV": -3.8, "lower_mark_eV": -5.3, "upper_mark_eV": -1.4}, "Ta 5d": {"electrons_per_atom": 2.3, "centre_eV": -4.02, "lower_mark_eV": -5.7, "upper_mark_eV": -1.9}, "O 2p": {"electrons_per_atom": 5.0, "centre_eV": -2.72, "lower_mark_eV": -5.5, "upper_mark_eV": -0.9}}, "shares_within_0.3_eV_of_the_valence_band_top_percent": {"O 2p": 73, "Bi 6s": 17, "Bi 6p": 6, "Ta 5d": 2, "the rest": 2}, "shares_within_0.3_eV_of_the_conduction_band_bottom_percent": {"Bi 6p": 62, "Ta 5d": 16, "O 2p": 9, "Bi 6s": 2, "the rest": 11}, "shares_of_the_highest_filled_state_percent": {"O 2p": 77, "Bi 6s": 16, "Bi 6p": 5, "the rest": 3}, "shares_of_the_lowest_empty_state_percent": {"Bi 6p": 63, "Ta 5d": 17, "O 2p": 7, "Bi 6s": 2, "the rest": 11}}, "ground_state": {"method": "r²SCAN", "program": "our DFT code", "energy_above_hull_meV_per_atom": 0, "magnetic_order": "none"}, "notes_on_the_results": {"notes": ["The remaining notes are on the crystal's structure and ground state.", "Learned potentials relaxed some other structures of this formula and put them higher, and DFT didn't calculate them, so one may still be lower.", "Without spin–orbit coupling, a wide gap in r²SCAN of an oxide of Bi is typically within about 10% of the measured edge of absorption."]}, "run_times": {"this_property": ["Our DFT code, r²SCAN single point with density of states (22 atoms, 4×4×4 k-mesh, 648-point k-mesh for the density of states): 91 s on 16 vCPUs (Intel Xeon)."]}}